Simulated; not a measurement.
{"film": "amorphous Ga–Zn oxide (Ga:Zn = 1:5)", "defect": "an added N₂ molecule", "series": "N₂ molecules in amorphous Ga–Zn oxide (Ga:Zn = 1:5), from site to site", "method": "Plane-wave PAW DFT in our DFT code, at the one k-point (¼, ¼, ¼) and at the film's own fixed lattice. r²SCAN found the structures, with the middle of a smooth cutoff at 330 eV in the searches and then at 540 eV. HSE06, DD-PBE0 and HISS are single points at those structures, at 510 eV. DD-PBE0 has 1/ε∞ = 0.288 of exact exchange, by the film's calculated ε∞, and HISS is a double range-separated hybrid. An even number of electrons was relaxed without spin, and then tested for a lower magnetic state in r²SCAN, but not in the hybrids. \"HSE06, relaxed\" is no single point, but has each structure converged again in HSE06. At each charge DFT relaxed starting structures about the site. Where a first round of those gave a form of the wanted sort, with an even number of electrons, a learned potential proposed more. The lowest form of that sort was taken, which needn't be the lowest in the cell. Where hops were searched, it then settled, step by step, into any lower minimum that it reaches with its charge kept, either over less than 0.2 eV or, if that minimum is no hop away, by a way no higher than its lowest hop. The film wasn't annealed about it. Only whole, neutral N₂ was searched. The first starts lay within about 3.5 Å of the chosen O, and were followed wherever they relaxed to. No dispersion correction was added, which would lower a molecule's energy in the film. Its turning and rattling are treated as harmonic vibrations, which is crude in a wide void. A hop moves the defect by over 1.5 Å, or changes which anions are bonded to each other. It keeps its charge all the way, and in r²SCAN has a barrier back of at least 0.15 eV. Ways on which the charge leaves for a band weren't aimed at, and don't count. A hop may only cross the void that it's in, and leaving that can take several times as much, so the lowest doesn't show how mobile it is. It starts beside its cell's widest void, so the barriers to leaving that are probably higher than those between narrower places. A hop's barrier is r²SCAN's highest saddle over the start, with no zero-point energy or correction for images. Where it has several, those within 0.1 eV of that one were tested too, and some lower ones, as where its prefactor is large. Its rate adds the waiting time over any of them that lengthens the wait by a quarter or more in some method. An untested one may still be the slowest. A rate is along that one way, and counts no time in any minimum but the start. A hop's end may fall further. A single hop may be undone, so these aren't the activation energies of diffusion. Climbing-image nudged elastic bands (NEBs) ran towards the likeliest neighbouring minima. A saddle was sought at each hump, and any that converged was relaxed down both sides, until saddles, or NEBs with no hump, joined the two ends, or a few rounds had run. The lowest hops found are given, with each sort of end in turn. Rates are from harmonic transition-state theory with quantum modes and no thermal expansion, times Skodje and Truhlar's tunnelling factor for a parabolic barrier. A prefactor is one saddle's rate divided by exp(−barrier/kT), so it includes the zero-point energy, which the barrier leaves out. Every method's rate has r²SCAN's prefactor, in which any other mode within 15 cm⁻¹ of zero counts as 15. The modes are the whole cell's, at the lower cutoff. Structures and charges are r²SCAN's. A way that was still unjoined after a few rounds of NEBs was dropped, unless those put it under every joined hop, in which case more were run. In, Ga and Zn count as bonded to O, F or N within 2.65, 2.35 and 2.5 Å, and to Cl within 0.35 more. Two anions are bonded within 2.1 Å, or 2.3 with Cl. A metal's count of O leaves out an added O₂. Its bond to O is broken or made if it passes that length by 0.15 Å on both sides.", "film's_making": "The film is modelled by 7 cubic, periodic and stoichiometric cells of 150 atoms, with no surface and no hydrogen of their own. A learned potential cooled each from a melt, at 30 K/ps from 1,900 to 700 K, at no pressure. Most compositions were cooled more slowly, but those like this one then tend to crystallise. 1 more of this film's cells was dropped for beginning to crystallise. r²SCAN relaxed the cells to zero pressure, though a cube keeps a shear stress of about 1 GPa, and aged them: it put a vacancy (neutral, and +2) or a proton at each O, or a hydride beside each metal atom, relaxed, undid that and relaxed again, and kept any form that was over 0.04 eV lower with no O–O or metal–metal bond. A wider search can still find lower ones. A sputtered or ALD film isn't made so, and its structure may differ.", "known_errors": "At 14 sites of seven such defects in two compositions, r²SCAN's search was repeated with about twice the starts and paths. Two, of F and Cl in an O's place, found lower starts and hadn't ended. Of the others' 14 lowest barriers, eight stayed within 0.05 eV, and six fell, by 3 to 23%, so a lower hop is often missed. Converged again in cells four times as large, in r²SCAN at the lower cutoff, 13 barriers moved by 0.06 eV (root mean square; 4% of their mean), and one of them by about 20%. Another, which moves 26 atoms, didn't converge there. At the same structures, 94 r²SCAN barriers, none of them O₂'s, differed in VASP by 0.05 eV (root mean square; 4% of their mean), and the oxide ion's by 9%. Against the RPA at the same structures, 131 barriers of F, Cl, N₂ and the oxide ion differed by 8% in r²SCAN, 4% in HSE06, 5% in DD-PBE0 and 14% in HISS (root mean squares, over their mean of 1.3 eV). These defects' prefactors weren't tested, and nor was the harmonic approximation.", "lab_check": "We know of no measured barrier or rate that is surely this defect's, so these values are unchecked.", "cell": {"atoms": "Ga12 Zn60 O78", "side_Å": 12.43, "film's_density_g/cm³": 5.27}, "site": "cell 2, site 92, an O that was chosen beside its cell's widest void", "charges": [{"charge": "0", "start": {"it_is": "an N₂ molecule", "bonds": ["N–N at 1.096 Å"], "its_anions": [{"atom": "N", "its_metals_(and_how_many_O_each_has)": "Zn at 2.44 Å (4 O)", "Bader_charge_e": -0.07}, {"atom": "N", "its_metals_(and_how_many_O_each_has)": "none", "Bader_charge_e": -0.04}]}, "search": "12 relaxations at neighbouring places, 17 NEBs and 10 saddles, some of which may be the same", "hops": [{"hop": "N₂ moves to another place", "its_move_Å": 4.66, "saddles_on_the_way": 2, "film's_change": {"furthest_move": "N by 4.72 Å", "move_over_0.5_Å": "2 N, 9 O and 6 Zn", "bonds_broken": "8 Zn–O", "bonds_made": "1 Ga–O and 9 Zn–O"}, "saddle": {"its_unstable_mode_moves_most": "N", "bonds": ["N–N at 1.100 Å"], "its_anions": [{"atom": "N", "its_metals_(and_how_many_O_each_has)": "Zn at 2.35 Å (4 O)", "Bader_charge_e": -0.1}, {"atom": "N", "its_metals_(and_how_many_O_each_has)": "none", "Bader_charge_e": 0.0}], "atoms_within_3.5_Å_of_the_moving_N_xyz": "N 0.00 0.00 0.00; N -0.23 -1.03 -0.32; Zn -0.91 1.40 -1.65; O 0.94 0.89 -2.36; Zn -2.52 -0.41 0.90; O 2.24 -1.59 -0.22; Zn 2.43 0.05 -1.32; O -2.55 1.01 -0.47; O -1.55 -1.94 1.65; O 1.07 -1.03 2.70; O -0.50 2.13 2.22; Zn 1.43 -2.52 1.22; Zn 0.40 0.81 3.26; Zn -0.23 3.31 0.74", "imaginary_wavenumber_cm⁻¹": 73}, "end": {"it_is": "an N₂ molecule", "bonds": ["N–N at 1.096 Å"], "its_anions": [{"atom": "N", "its_metals_(and_how_many_O_each_has)": "Zn at 2.47 Å (4 O)", "Bader_charge_e": -0.11}, {"atom": "N", "its_metals_(and_how_many_O_each_has)": "none", "Bader_charge_e": 0.01}]}, "end_over_the_start_eV": {"r²SCAN": 1.26, "HSE06": 1.28, "DD-PBE0": 1.3, "HISS": 1.5, "HSE06, relaxed": 1.28}, "barrier_eV": {"r²SCAN": 1.44, "HSE06": 1.44, "DD-PBE0": 1.46, "HISS": 1.63, "HSE06, relaxed": 1.44}, "barrier's_range_across_methods": {"eV": 0.19, "percent_of_their_mean": 13}, "zero-point_change_eV": -0.06, "rates": {"100 °C": {"prefactor_THz": 330.0, "log10_of_the_rate_per_second": {"r²SCAN": -5.0, "HSE06": -5.0, "DD-PBE0": -5.1, "HISS": -7.5, "HSE06, relaxed": -4.9}, "range_in_decades": 2.6}, "250 °C": {"prefactor_THz": 260.0, "log10_of_the_rate_per_second": {"r²SCAN": 0.5, "HSE06": 0.5, "DD-PBE0": 0.4, "HISS": -1.3, "HSE06, relaxed": 0.6}, "range_in_decades": 1.8}, "400 °C": {"prefactor_THz": 240.0, "log10_of_the_rate_per_second": {"r²SCAN": 3.6, "HSE06": 3.6, "DD-PBE0": 3.5, "HISS": 2.2, "HSE06, relaxed": 3.6}, "range_in_decades": 1.4}}, "notes": ["Much of the cell rearranges on the way, so its barrier and prefactor may depend strongly on the cell's size."]}], "barriers_of_the_other_hops_that_were_found,_in_r²SCAN_at_the_lower_cutoff_eV": [2.28, 2.64]}], "note_on_the_runs": "A run of rough relaxations has up to four, with the time of all and the steps of the longest.", "run_times": ["rough r²SCAN relaxations of a search, in our DFT code, 3 runs (152 atoms): 472 to 688 s each on 4 vCPUs (AMD EPYC, Intel Xeon).", "rough r²SCAN bands, with their saddles and descents, in our DFT code, 17 runs (152 atoms): 183 to 5,836 s each on 4 vCPUs (AMD EPYC, AMD EPYC 9755, Intel Xeon).", "r²SCAN saddle search and single point, in our DFT code (152 atoms): 344 s on 8 vCPUs (Intel Xeon).", "single points in HSE06, DD-PBE0, HISS, with the search for lower states, in our DFT code, 2 runs (152 atoms): 38 to 48 s each on one H100.", "HSE06 saddle search and single point, in our DFT code (152 atoms): 25 s on one H100.", "r²SCAN relaxation and single point, in our DFT code (152 atoms): 254 s on 8 vCPUs (AMD EPYC 9755).", "HSE06 relaxation and single point, in our DFT code (152 atoms): 21 s on one H100.", "the whole cell's rough r²SCAN force constants, by finite differences, in our DFT code, 3 runs (152 atoms): 144 to 192 s each on one H100.", "single points in r²SCAN, HSE06, DD-PBE0, HISS, with the search for lower states, in our DFT code, 2 runs (152 atoms): 38 to 46 s each on one H100."]}